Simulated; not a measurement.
{"series": "Reactions of Ir(EtCp)(cod) in the gas: abstraction at C–H", "what_changes": "the other molecule", "about": "These values are gathered from the members' own records, and the series may have further members that aren't given here. A pair of members is compared in the methods that have both. The methods disagree on it if two put it in opposite orders, each by more than any stated margin, and it's otherwise too close to tell if one is within that margin. Signs are counted likewise. A percentage is null where the mean size is within the margin. Agreement between methods doesn't show that they're right.", "quantities": [{"quantity": "the reaction's enthalpy at 298 K, in kJ/mol", "methods_and_checks": ["Single points in def2-TZVPD in PySCF, on ωB97X-D3(BJ) structures (or in a few cases ωB97X-V's) that the learned potential OrbMol-v2 proposed, with harmonic thermal terms. Each is one reaction of free molecules in the gas, which was listed by rule, and the pair may react faster in another way. Against measurements on small molecules, ωB97M-V missed three of our five marks. Its reaction enthalpies are off by 7 kJ/mol on average (8%) in 27 cases with no transition metal, which passed, and by 20 (24%) in 14 with one, which missed. Its 16 rates of abstraction are off threefold on average, which passed. Its 12 other rates are off twentyfold, and their changes between like cases by 106%, which missed. The worst are its only two of transition metals: Ti(NMe2)4 with NH3 is ten million times too slow, for no known reason, and Fe(CO)4 with H2, which changes spin, 20,000 times too fast. Its 20 activation energies are off by 7 kJ/mol (42%), which missed. In that order CCSD(T), which lacks that Ti case, is off by 6%, 16%, elevenfold, eightfold and 21%. Four more cases have no calculated rate. Nearly all the rates are of silanes and germanes, and none is of Mo, W, Ru, Rh or Ir, nor of an exchange between centres, a silylation, an addition to an oxo or a transfer of O."], "members": [{"member": "Ir(EtCp)(cod) + CH3 → Ir(cyclo[C(CH2CH2)CHCHCHCH])(cod) + CH4 (EtCp is ethylcyclopentadienyl, C7H9) (cod is 1,5-cyclooctadiene, C8H12)", "ωB97M-V": -15.3, "PW6B95-D3(BJ)": -18.6, "PBE0-D3(BJ)": -17.4, "r²SCAN-D4": -17.6}, {"member": "Ir(EtCp)(cod) + CH3 → Ir(cyclo[C(CHCH3)CHCHCHCH])(cod) + CH4 (EtCp is ethylcyclopentadienyl, C7H9) (cod is 1,5-cyclooctadiene, C8H12)", "ωB97M-V": -62.1, "PW6B95-D3(BJ)": -73.8, "PBE0-D3(BJ)": -69.2, "r²SCAN-D4": -72.3}, {"member": "Ir(EtCp)(cod) + CH3 → Ir(cyclo[CH2CH2CHCHCH2CHCHCH])(EtCp) + CH4 (EtCp is ethylcyclopentadienyl, C7H9) (cod is 1,5-cyclooctadiene, C8H12)", "ωB97M-V": -54.7, "PW6B95-D3(BJ)": -64.4, "PBE0-D3(BJ)": -58.6, "r²SCAN-D4": -60.1}, {"member": "Ir(EtCp)(cod) + H → Ir(cyclo[C(CH2CH2)CHCHCHCH])(cod) + H2 (EtCp is ethylcyclopentadienyl, C7H9) (cod is 1,5-cyclooctadiene, C8H12)", "ωB97M-V": -7.7, "PW6B95-D3(BJ)": -10.4, "PBE0-D3(BJ)": -6.3, "r²SCAN-D4": -26.4}, {"member": "Ir(EtCp)(cod) + H → Ir(cyclo[C(CHCH3)CHCHCHCH])(cod) + H2 (EtCp is ethylcyclopentadienyl, C7H9) (cod is 1,5-cyclooctadiene, C8H12)", "ωB97M-V": -54.5, "PW6B95-D3(BJ)": -65.6, "PBE0-D3(BJ)": -58.1, "r²SCAN-D4": -81.2}, {"member": "Ir(EtCp)(cod) + H → Ir(cyclo[CH2CH2CHCHCH2CHCHCH])(EtCp) + H2 (EtCp is ethylcyclopentadienyl, C7H9) (cod is 1,5-cyclooctadiene, C8H12)", "ωB97M-V": -47.1, "PW6B95-D3(BJ)": -56.2, "PBE0-D3(BJ)": -47.5, "r²SCAN-D4": -68.9}, {"member": "Ir(EtCp)(cod) + OH → Ir(cyclo[C(CH2CH2)CHCHCHCH])(cod) + H2O (EtCp is ethylcyclopentadienyl, C7H9) (cod is 1,5-cyclooctadiene, C8H12)", "note": "Its own record has doubts.", "ωB97M-V": -66.2, "PW6B95-D3(BJ)": -65.8, "PBE0-D3(BJ)": -69.2, "r²SCAN-D4": -76.0}, {"member": "Ir(EtCp)(cod) + OH → Ir(cyclo[C(CHCH3)CHCHCHCH])(cod) + H2O (EtCp is ethylcyclopentadienyl, C7H9) (cod is 1,5-cyclooctadiene, C8H12)", "note": "Its own record has doubts.", "ωB97M-V": -112.9, "PW6B95-D3(BJ)": -121.0, "PBE0-D3(BJ)": -121.0, "r²SCAN-D4": -130.8}, {"member": "Ir(EtCp)(cod) + OH → Ir(cyclo[CH2CH2CHCHCH2CHCHCH])(EtCp) + H2O (EtCp is ethylcyclopentadienyl, C7H9) (cod is 1,5-cyclooctadiene, C8H12)", "note": "Its own record has doubts.", "ωB97M-V": -105.6, "PW6B95-D3(BJ)": -111.6, "PBE0-D3(BJ)": -110.4, "r²SCAN-D4": -118.5}], "agreement": {"margin": 4.0, "all methods": {"on_each_member's_sign": {"agree": 9, "disagree": 0}, "on_each_pair's_order": {"agree": 28, "disagree": 5, "too_close_to_tell": 3}}, "PW6B95-D3(BJ) against ωB97M-V": {"on_each_member's_sign": {"agree": 9, "disagree": 0}, "on_each_pair's_order": {"agree": 32, "disagree": 1, "too_close_to_tell": 3}, "mean_difference": -6.81, "mean_absolute_difference_as_percent_of_the_mean_size": 11.8, "mean_absolute_difference_in_changes_between_members_as_percent_of_their_mean_size": 12.1}, "PBE0-D3(BJ) against ωB97M-V": {"on_each_member's_sign": {"agree": 9, "disagree": 0}, "on_each_pair's_order": {"agree": 34, "disagree": 0, "too_close_to_tell": 2}, "mean_difference": -3.51, "mean_absolute_difference_as_percent_of_the_mean_size": 6.5, "mean_absolute_difference_in_changes_between_members_as_percent_of_their_mean_size": 8.7}, "r²SCAN-D4 against ωB97M-V": {"on_each_member's_sign": {"agree": 9, "disagree": 0}, "on_each_pair's_order": {"agree": 29, "disagree": 4, "too_close_to_tell": 3}, "mean_difference": -14.0, "mean_absolute_difference_as_percent_of_the_mean_size": 23.9, "mean_absolute_difference_in_changes_between_members_as_percent_of_their_mean_size": 23.4}}}, {"quantity": "the enthalpy of the fastest path's highest saddle over the free reactants at 298 K, in kJ/mol", "methods_and_checks": ["Single points in def2-TZVPD in PySCF, on ωB97X-D3(BJ) structures (or in a few cases ωB97X-V's) that the learned potential OrbMol-v2 proposed, with harmonic thermal terms. Each is one reaction of free molecules in the gas, which was listed by rule, and the pair may react faster in another way. Against measurements on small molecules, ωB97M-V missed three of our five marks. Its reaction enthalpies are off by 7 kJ/mol on average (8%) in 27 cases with no transition metal, which passed, and by 20 (24%) in 14 with one, which missed. Its 16 rates of abstraction are off threefold on average, which passed. Its 12 other rates are off twentyfold, and their changes between like cases by 106%, which missed. The worst are its only two of transition metals: Ti(NMe2)4 with NH3 is ten million times too slow, for no known reason, and Fe(CO)4 with H2, which changes spin, 20,000 times too fast. Its 20 activation energies are off by 7 kJ/mol (42%), which missed. In that order CCSD(T), which lacks that Ti case, is off by 6%, 16%, elevenfold, eightfold and 21%. Four more cases have no calculated rate. Nearly all the rates are of silanes and germanes, and none is of Mo, W, Ru, Rh or Ir, nor of an exchange between centres, a silylation, an addition to an oxo or a transfer of O."], "members": [{"member": "Ir(EtCp)(cod) + CH3 → Ir(cyclo[C(CH2CH2)CHCHCHCH])(cod) + CH4 (EtCp is ethylcyclopentadienyl, C7H9) (cod is 1,5-cyclooctadiene, C8H12)", "ωB97M-V": 53.3, "PW6B95-D3(BJ)": 43.5, "PBE0-D3(BJ)": 39.1, "r²SCAN-D4": 40.2}, {"member": "Ir(EtCp)(cod) + CH3 → Ir(cyclo[C(CHCH3)CHCHCHCH])(cod) + CH4 (EtCp is ethylcyclopentadienyl, C7H9) (cod is 1,5-cyclooctadiene, C8H12)", "ωB97M-V": 37.6, "PW6B95-D3(BJ)": 25.6, "PBE0-D3(BJ)": 21.8, "r²SCAN-D4": 20.2}, {"member": "Ir(EtCp)(cod) + CH3 → Ir(cyclo[CH2CH2CHCHCH2CHCHCH])(EtCp) + CH4 (EtCp is ethylcyclopentadienyl, C7H9) (cod is 1,5-cyclooctadiene, C8H12)", "ωB97M-V": 35.7, "PW6B95-D3(BJ)": 23.2, "PBE0-D3(BJ)": 19.2, "r²SCAN-D4": 17.2}, {"member": "Ir(EtCp)(cod) + H → Ir(cyclo[C(CH2CH2)CHCHCHCH])(cod) + H2 (EtCp is ethylcyclopentadienyl, C7H9) (cod is 1,5-cyclooctadiene, C8H12)", "ωB97M-V": 36.9, "PW6B95-D3(BJ)": 28.7, "PBE0-D3(BJ)": 24.6, "r²SCAN-D4": 8.4}, {"member": "Ir(EtCp)(cod) + H → Ir(cyclo[C(CHCH3)CHCHCHCH])(cod) + H2 (EtCp is ethylcyclopentadienyl, C7H9) (cod is 1,5-cyclooctadiene, C8H12)", "ωB97M-V": 17.9, "PW6B95-D3(BJ)": 6.6, "PBE0-D3(BJ)": 2.0, "r²SCAN-D4": -16.1}, {"member": "Ir(EtCp)(cod) + H → Ir(cyclo[CH2CH2CHCHCH2CHCHCH])(EtCp) + H2 (EtCp is ethylcyclopentadienyl, C7H9) (cod is 1,5-cyclooctadiene, C8H12)", "ωB97M-V": 15.3, "PW6B95-D3(BJ)": 3.8, "PBE0-D3(BJ)": 0.4, "r²SCAN-D4": -17.4}, {"member": "Ir(EtCp)(cod) + OH → Ir(cyclo[C(CH2CH2)CHCHCHCH])(cod) + H2O (EtCp is ethylcyclopentadienyl, C7H9) (cod is 1,5-cyclooctadiene, C8H12)", "note": "Its own record has doubts.", "ωB97M-V": -16.1, "PW6B95-D3(BJ)": -24.9, "PBE0-D3(BJ)": -29.7, "r²SCAN-D4": -43.3}, {"member": "Ir(EtCp)(cod) + OH → Ir(cyclo[C(CHCH3)CHCHCHCH])(cod) + H2O (EtCp is ethylcyclopentadienyl, C7H9) (cod is 1,5-cyclooctadiene, C8H12)", "note": "Its own record has doubts.", "ωB97M-V": -17.4, "PW6B95-D3(BJ)": -27.8, "PBE0-D3(BJ)": -32.1, "r²SCAN-D4": -48.2}, {"member": "Ir(EtCp)(cod) + OH → Ir(cyclo[CH2CH2CHCHCH2CHCHCH])(EtCp) + H2O (EtCp is ethylcyclopentadienyl, C7H9) (cod is 1,5-cyclooctadiene, C8H12)", "note": "Its own record has doubts.", "ωB97M-V": -18.2, "PW6B95-D3(BJ)": -26.7, "PBE0-D3(BJ)": -31.4, "r²SCAN-D4": -44.2}], "agreement": {"margin": 4.0, "all methods": {"on_each_member's_sign": {"agree": 7, "disagree": 2}, "on_each_pair's_order": {"agree": 29, "disagree": 1, "too_close_to_tell": 6}}, "PW6B95-D3(BJ) against ωB97M-V": {"on_each_member's_sign": {"agree": 8, "disagree": 0, "too_close_to_tell": 1}, "on_each_pair's_order": {"agree": 29, "disagree": 0, "too_close_to_tell": 7}, "mean_difference": -10.3, "mean_absolute_difference_as_percent_of_the_mean_size": 37.4, "mean_absolute_difference_in_changes_between_members_as_percent_of_their_mean_size": 6.0}, "PBE0-D3(BJ) against ωB97M-V": {"on_each_member's_sign": {"agree": 7, "disagree": 0, "too_close_to_tell": 2}, "on_each_pair's_order": {"agree": 29, "disagree": 0, "too_close_to_tell": 7}, "mean_difference": -14.6, "mean_absolute_difference_as_percent_of_the_mean_size": 52.8, "mean_absolute_difference_in_changes_between_members_as_percent_of_their_mean_size": 5.2}, "r²SCAN-D4 against ωB97M-V": {"on_each_member's_sign": {"agree": 7, "disagree": 2}, "on_each_pair's_order": {"agree": 29, "disagree": 0, "too_close_to_tell": 7}, "mean_difference": -25.4, "mean_absolute_difference_as_percent_of_the_mean_size": 91.9, "mean_absolute_difference_in_changes_between_members_as_percent_of_their_mean_size": 27.1}}}]}